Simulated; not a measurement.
{"formula": "La10Sn3P3", "space_group": "P-62m", "property": "plasma frequency and Fermi velocity", "method": {"name": "r²SCAN", "program": "The DFT code and BoltzTraP2 26.3.1", "known_error": "In our tests on 28 metals, its plasma frequencies missed the measured ones by 13% in the median and were mostly too high, most of all in the magnets Fe and FeSn, at 1.7 and 2.6 times the measured."}, "notes": ["BoltzTraP2 interpolated the bands from 616 irreducible k-points. The sums over the Fermi surface are at 300 K, without spin–orbit coupling. The plasma frequency is Drude's, unscreened. All electrons are taken to have one mean free path λ, which isn't calculated. Correlations that make electrons heavier are left out."], "structure": {"cell": {"a": 9.209, "c": 6.724}, "sites": [["La", "3f", 0.2547, 0, 0], ["La", "3g", 0.7513, 0, 0.5], ["La", "4h", "1/3", "2/3", 0.2776], ["Sn", "3f", 0.6102, 0, 0], ["P", "3g", 0.3734, 0, 0.5]], "relaxed_in": "r²SCAN", "starting_structure": "a guess, made by putting other elements into a known structure and scaling its cell"}, "values": {"plasma_frequency_eV": 1.32, "rms_fermi_velocity_1e5_m_per_s": 1.59, "resistivity_times_mean_free_path_1e-16_ohm_m2": 51.9, "lowest_plasma_frequency_eV": 1.3, "highest_plasma_frequency_eV": 1.33, "resistivity_times_mean_free_path_along_best_axis_1e-16_ohm_m2": 49.1, "resistivity_times_mean_free_path_along_worst_axis_1e-16_ohm_m2": 58.5}, "ground_state": {"method": "r²SCAN", "program": "dft", "energy_above_hull_meV_per_atom": 123, "magnetic_order": "none"}, "notes_on_the_results": {"notes": ["The plasma frequency is 1.33 eV in the ab plane and 1.30 along c, with a root mean square of 1.32. On their own k-mesh, these sums have 0.82 states per eV and atom at the Fermi level.", "The resistivity times λ is 49.1 × 10⁻¹⁶ Ω m² in the ab plane and 58.5 along c, with a harmonic mean of 51.9."]}, "run_times": {"this_property": ["r²SCAN single point with band energies, 9 runs (16 atoms, 150 k-points): from 20 s (bands at 20 k-points) to 1.8 min (bands at 616 k-points) on 16 vCPUs (AMD EPYC), summing to 9.9 min.", "BoltzTraP2, band interpolation and Boltzmann transport, 5 runs (16 atoms, 9 bands): from 3 s (20 irreducible k-points) to 11 s (616 irreducible k-points) on 4 vCPUs (AMD EPYC), summing to 26 s.", "Together these used 2.7 vCPU-hours."]}}